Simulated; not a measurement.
{"material": "C2/c BiVO₄(010) on P2₁/m TiS₃(001)", "family": "junctions of semiconductors and insulators", "design": {"substrate": "TiS3", "film": "BiVO4", "fit": 1}, "method": "One abrupt interface between two stoichiometric slabs in vacuum, at 0 K, with the film strained to the substrate. Indices are on the axes of each space group's standard setting. Each crystal was relaxed beforehand in r²SCAN+rVV10 in VASP. The learned potential PET-MAD ranked its faces and endings, and with D3 chose the arrangement, and but for magnetic metals and some other magnets set the film's thinning and inner displacements and each slab's far face, which DFT holds as they are. r²SCAN+rVV10 in our DFT code (PAW, 480 eV, dipole correction) relaxed up to 6 Å on each side of the interface, and the same atoms of each slab alone, for up to three pairs of endings. The values are those of the pair with the highest work of separation less the cost of its two cuts, which is the potential's less what the bare slabs gain in DFT. Band edges are those of the unstrained bulk crystals in HSE06, plus any spin–orbit shift, lined up by the atoms' potentials in each slab's middle, and followed to the interface along any field there. The spin–orbit shifts of BiVO₄ are HSE06's own, on that build. They're how far the whole zone's edges move, against the mean potential, when the coupling is turned on.", "check_against_measurements": {"summary": "The valence offsets were compared with published measurements on 103 pairs, whatever face was measured, and the conduction offsets on 40, many of them derived from measured gaps. They were 0.91 and 0.93 eV off (root mean square). Half of the valence offsets were within 0.38 eV, but 19 missed by over 1 eV, and the worst by 3.9 eV. Sorted afterwards, those with a face that is said to be made neutral by a partly filled plane, or with a warning of a field, did no better than predicting no change, and those with a gap of over 6 eV were about 1.2 eV off. The work and the dipole are unchecked. About a fifth of the library was added after this comparison: most of its magnets, ordered alloys and semimetals, every crystal of over 24 atoms, and those with Pr, Nd or a noble gas.", "properties": {"valence offset": {"bar": "missed, with a mean error in a change of 0.92 eV, against a bar of 0.35 and 1.76 for predicting no change", "least_change_taken_as_resolved": "0.95 eV"}, "conduction offset": {"bar": "missed, with a mean error in a change of 0.70 eV, against a bar of 0.35 and 1.42 for predicting no change", "least_change_taken_as_resolved": "0.95 eV"}}}, "known_limit": "Our DFT code often warns that a k-mesh, which is shifted off Γ, lacks the crystal's symmetry. For 107 bulk crystals with that warning, the HSE06 gaps were within 0.1 eV of VASP's. Its effect on the slabs is untested.", "warnings": ["Nothing tests how far the two crystals would react in time, or whether this interface could be grown. Other faces, endings or oxygen contents can give very different values."], "caution": "Some of these results are doubtful; see the notes after them.", "substrate": {"formula": "TiS3", "space_group": "P2_1/m", "lattice_lengths_A": [4.988, 3.403, 8.81], "face": "(001)", "cells_in_the_ending": 1, "outer_planes_before_relaxing": "S₂, Ti at 1.5 Å, S at 2.4 Å", "on_the_relaxed_bare_face": "each element's outermost atom lies at a depth of 0.0 Å for S and 1.5 Å for Ti", "hse06_gap_eV": 1.09, "r2scan_rvv10_gap_without_spin_orbit_coupling_eV": 0.49, "spin_orbit_coupling_included": false, "bare_ionisation_energy_eV": 5.85, "bare_electron_affinity_eV": 4.76}, "film": {"formula": "BiVO4", "space_group": "C2/c", "lattice_lengths_A": [7.231, 11.564, 5.11], "face": "(010)", "cells_in_the_ending": 1, "outer_planes_before_relaxing": "O₂, BiV at 0.9 Å, O₂ at 1.8 Å, O₂ at 2.9 Å", "on_the_relaxed_bare_face": "each element's outermost atom lies at a depth of 0.0 Å for O, 1.0 Å for V and 1.0 Å for Bi", "note": "The lattice lengths are the unstrained crystal's, and the bare levels the strained film's.", "hse06_gap_eV": 3.01, "r2scan_rvv10_gap_without_spin_orbit_coupling_eV": 2.34, "spin_orbit_coupling_included": true, "bare_ionisation_energy_eV": 7.91, "bare_electron_affinity_eV": 4.9}, "fit": "2 cells of BiVO₄(010) on 3 of TiS₃(001), with [001] along [100], in 50.9 Å² and 168 atoms; the film is strained by −0.3% and −2.4% in the plane and +1.6% along its normal", "values": {"valence_offset_eV": -1.82, "conduction_offset_eV": 0.1, "work_of_separation_J_per_m2": 0.31, "shortest_distance_across_A": 2.93, "interface_dipole_eV": 0.23, "alignment": "between types I and II, as the two conduction edges are nearly level"}, "standard_errors": {}, "definitions": {"valence_offset_eV": "The film's valence edge less the substrate's.", "conduction_offset_eV": "The film's conduction edge less the substrate's.", "work_of_separation_J_per_m2": "The energy to part the interface into two relaxed slabs, with the film still strained.", "shortest_distance_across_A": "The shortest distance between an atom of the substrate and one of the film.", "interface_dipole_eV": "How far joining raises the film's levels against the substrate's, from where a common vacuum level puts them."}, "search": ["the learned potential PET-MAD, with D3's dispersion, relaxed 32 placings of 2 pairs of endings, and has a work of separation of 0.32 J/m² for this one", "TiS₃ ends, before relaxing and in one cell of its face, in S₂, Ti at 1.5 Å, S at 2.4 Å", "BiVO₄ ends, before relaxing and in one cell of its face, in O₂, BiV at 0.9 Å, O₂ at 1.8 Å, O₂ at 2.9 Å"], "other_endings": ["in the same DFT with BiVO₄ ending in another arrangement of the same planes, which ranks 0.05 J/m² behind: valence offset −1.89 eV, conduction offset +0.04 eV, dipole +0.14 eV and work of separation 0.30 J/m², with a bare ionisation energy of 7.87 eV for BiVO₄ and O–S nearest across (its joined cell's furthest atom, of O, moved 0.26 Å)"], "bonding": "shortest distance across 2.93 Å (O–S, the film's atom first); contacts within 1.17 times their covalent radii and 0.7 Å of both atoms' shortest: none", "structure": {"cell_A": [[0.0, 4.988, 0.0], [-10.209, 0.0, 0.0], [0.0, 0.0, 61.44]], "symbols": "S S Ti S S Ti S S S S Ti S S Ti S S S S Ti S S Ti S S S S Ti S S Ti S S S S Ti S S Ti S S S S Ti S S Ti S S S S Ti S S Ti S S S S Ti S S Ti S S S S Ti S S Ti S S O O Bi V O O O O V Bi O O O O Bi V O O O O V Bi O O O O Bi V O O O O V Bi O O O O Bi V O O O O V Bi O O O O Bi V O O O O V Bi O O O O Bi V O O O O V Bi O O O O Bi V O O O O V Bi O O O O Bi V O O O O V Bi O O", "substrate_atoms": 72, "positions_from_the_learned_potential_A": [[-5.95, 4.88, 6.67], [-5.96, 1.92, 6.67], [-4.25, 0.9, 8.17], [-4.25, 3.4, 9.07], [-5.95, 0.9, 9.93], [-5.96, 3.39, 10.83], [-4.25, 2.37, 12.31], [-4.25, 4.4, 12.34], [-5.96, 1.03, 15.38], [-5.96, 3.06, 15.4], [-4.25, 2.03, 16.89], [-4.25, 4.53, 17.79], [-5.96, 2.03, 18.67], [-5.96, 4.53, 19.56], [-4.25, 3.51, 21.05], [-4.25, 0.55, 21.08], [-5.96, 2.17, 24.11], [-5.96, 4.2, 24.14], [-4.25, 3.17, 25.63], [-4.25, 0.68, 26.52], [-5.95, 3.16, 27.39], [-5.95, 0.67, 28.29], [-4.24, 4.59, 29.69], [-4.27, 1.63, 29.86], [-2.55, 4.88, 6.67], [-2.56, 1.92, 6.67], [-0.85, 0.9, 8.17], [-0.85, 3.4, 9.07], [-2.55, 0.9, 9.93], [-2.55, 3.39, 10.83], [-0.85, 2.37, 12.31], [-0.85, 4.4, 12.34], [-2.55, 1.03, 15.38], [-2.55, 3.06, 15.4], [-0.85, 2.03, 16.89], [-0.85, 4.53, 17.79], [-2.55, 2.03, 18.67], [-2.55, 4.53, 19.56], [-0.85, 3.51, 21.05], [-0.85, 0.55, 21.08], [-2.55, 2.17, 24.11], [-2.55, 4.2, 24.14], [-0.85, 3.17, 25.63], [-0.85, 0.69, 26.52], [-2.55, 3.17, 27.39], [-2.55, 0.68, 28.29], [-0.84, 4.6, 29.69], [-0.85, 1.64, 29.88], [-9.35, 4.88, 6.67], [-9.36, 1.92, 6.67], [-7.66, 0.9, 8.17], [-7.66, 3.4, 9.07], [-9.36, 0.9, 9.93], [-9.36, 3.39, 10.83], [-7.66, 2.37, 12.31], [-7.66, 4.4, 12.34], [-9.36, 1.03, 15.38], [-9.36, 3.06, 15.4], [-7.66, 2.03, 16.89], [-7.66, 4.53, 17.79], [-9.36, 2.03, 18.67], [-9.36, 4.53, 19.56], [-7.66, 3.51, 21.05], [-7.66, 0.55, 21.08], [-9.36, 2.17, 24.11], [-9.36, 4.2, 24.14], [-7.66, 3.17, 25.63], [-7.65, 0.68, 26.52], [-9.36, 3.17, 27.39], [-9.35, 0.68, 28.28], [-7.67, 4.59, 29.67], [-7.65, 1.63, 29.85], [-2.25, 2.41, 54.77], [-9.66, 0.92, 54.77], [-0.84, 4.14, 53.79], [-3.4, 1.66, 53.83], [-2.58, 0.36, 52.93], [-9.31, 2.94, 52.91], [-1.58, 2.92, 51.94], [-0.1, 0.38, 51.94], [-0.84, 1.66, 51.01], [-8.49, 4.15, 51.03], [-2.08, 0.97, 50.08], [-9.81, 2.35, 50.07], [-9.77, 4.88, 48.99], [-2.12, 3.43, 48.99], [-3.39, 1.66, 48.05], [-0.84, 4.15, 48.08], [-0.15, 2.92, 47.11], [-1.52, 0.4, 47.11], [-9.18, 0.4, 46.03], [-2.71, 2.92, 46.03], [-8.5, 4.15, 45.07], [-0.84, 1.66, 45.1], [-9.78, 3.43, 44.16], [-2.12, 4.88, 44.15], [-2.12, 2.38, 43.12], [-9.78, 0.93, 43.12], [-0.84, 4.15, 42.17], [-3.39, 1.66, 42.2], [-2.71, 0.42, 41.24], [-9.18, 2.89, 41.24], [-1.52, 2.89, 40.16], [-0.15, 0.42, 40.16], [-0.84, 1.66, 39.2], [-8.5, 4.15, 39.23], [-2.12, 0.93, 38.29], [-9.77, 2.39, 38.28], [-9.81, 4.83, 37.18], [-2.08, 3.47, 37.18], [-3.38, 1.66, 36.26], [-0.84, 4.15, 36.24], [-0.08, 2.89, 35.31], [-1.58, 0.44, 35.31], [-9.31, 0.45, 34.34], [-2.57, 2.87, 34.34], [-8.48, 4.14, 33.46], [-0.83, 1.66, 33.47], [-9.6, 3.41, 32.46], [-2.25, 4.91, 32.49], [-7.35, 2.41, 54.77], [-4.55, 0.92, 54.77], [-5.95, 4.14, 53.79], [-8.5, 1.66, 53.83], [-7.68, 0.36, 52.93], [-4.21, 2.94, 52.91], [-6.69, 2.92, 51.94], [-5.2, 0.38, 51.94], [-5.94, 1.66, 51.01], [-3.39, 4.15, 51.03], [-7.19, 0.97, 50.08], [-4.7, 2.35, 50.07], [-4.67, 4.88, 48.99], [-7.23, 3.43, 48.99], [-8.5, 1.66, 48.05], [-5.94, 4.15, 48.08], [-5.26, 2.92, 47.11], [-6.62, 0.4, 47.11], [-4.08, 0.4, 46.03], [-7.81, 2.92, 46.03], [-3.39, 4.15, 45.07], [-5.94, 1.66, 45.1], [-4.67, 3.43, 44.16], [-7.22, 4.88, 44.15], [-7.22, 2.38, 43.12], [-4.67, 0.93, 43.12], [-5.95, 4.15, 42.17], [-8.5, 1.66, 42.2], [-7.81, 0.42, 41.24], [-4.07, 2.89, 41.24], [-6.63, 2.89, 40.16], [-5.26, 0.42, 40.16], [-5.94, 1.66, 39.2], [-3.39, 4.15, 39.23], [-7.22, 0.93, 38.29], [-4.67, 2.39, 38.28], [-4.7, 4.85, 37.2], [-7.19, 3.46, 37.2], [-8.49, 1.66, 36.26], [-5.94, 4.16, 36.27], [-5.19, 2.89, 35.34], [-6.69, 0.44, 35.34], [-4.2, 0.47, 34.37], [-7.68, 2.84, 34.37], [-3.39, 4.17, 33.46], [-5.94, 1.66, 33.49], [-4.56, 3.44, 32.53], [-7.28, 4.87, 32.56]], "relaxed_positions_A": [[-5.95, 4.88, 6.67], [-5.96, 1.92, 6.67], [-4.25, 0.9, 8.17], [-4.25, 3.4, 9.07], [-5.95, 0.9, 9.93], [-5.96, 3.39, 10.83], [-4.25, 2.37, 12.31], [-4.25, 4.4, 12.34], [-5.96, 1.03, 15.38], [-5.96, 3.06, 15.4], [-4.25, 2.03, 16.89], [-4.25, 4.53, 17.79], [-5.96, 2.03, 18.67], [-5.96, 4.53, 19.56], [-4.25, 3.51, 21.05], [-4.25, 0.55, 21.08], [-5.96, 2.17, 24.11], [-5.96, 4.2, 24.14], [-4.25, 3.17, 25.63], [-4.25, 0.68, 26.52], [-5.95, 3.16, 27.4], [-5.96, 0.67, 28.29], [-4.25, 4.58, 29.7], [-4.26, 1.62, 29.89], [-2.55, 4.88, 6.67], [-2.56, 1.92, 6.67], [-0.85, 0.9, 8.17], [-0.85, 3.4, 9.07], [-2.55, 0.9, 9.93], [-2.55, 3.39, 10.83], [-0.85, 2.37, 12.31], [-0.85, 4.4, 12.34], [-2.55, 1.03, 15.38], [-2.55, 3.06, 15.4], [-0.85, 2.03, 16.89], [-0.85, 4.53, 17.79], [-2.55, 2.03, 18.67], [-2.55, 4.53, 19.56], [-0.85, 3.51, 21.05], [-0.85, 0.55, 21.08], [-2.55, 2.17, 24.11], [-2.55, 4.2, 24.14], [-0.85, 3.17, 25.63], [-0.85, 0.69, 26.53], [-2.55, 3.16, 27.4], [-2.56, 0.68, 28.3], [-0.85, 4.59, 29.7], [-0.85, 1.63, 29.91], [-9.35, 4.88, 6.67], [-9.36, 1.92, 6.67], [-7.66, 0.9, 8.17], [-7.66, 3.4, 9.07], [-9.36, 0.9, 9.93], [-9.36, 3.39, 10.83], [-7.66, 2.37, 12.31], [-7.66, 4.4, 12.34], [-9.36, 1.03, 15.38], [-9.36, 3.06, 15.4], [-7.66, 2.03, 16.89], [-7.66, 4.53, 17.79], [-9.36, 2.03, 18.67], [-9.36, 4.53, 19.56], [-7.66, 3.51, 21.05], [-7.66, 0.55, 21.08], [-9.36, 2.17, 24.11], [-9.36, 4.2, 24.14], [-7.66, 3.17, 25.63], [-7.66, 0.69, 26.52], [-9.36, 3.17, 27.4], [-9.35, 0.69, 28.3], [-7.66, 4.59, 29.69], [-7.65, 1.63, 29.88], [-2.25, 2.42, 54.79], [-9.65, 0.93, 54.79], [-0.84, 4.15, 53.81], [-3.39, 1.67, 53.84], [-2.57, 0.37, 52.94], [-9.31, 2.95, 52.92], [-1.58, 2.94, 51.96], [-0.09, 0.39, 51.95], [-0.83, 1.67, 51.03], [-8.49, 4.16, 51.05], [-2.08, 0.98, 50.09], [-9.8, 2.36, 50.09], [-9.77, 4.89, 49.01], [-2.12, 3.44, 49.0], [-3.39, 1.67, 48.06], [-0.84, 4.16, 48.09], [-0.15, 2.93, 47.13], [-1.52, 0.41, 47.13], [-9.18, 0.41, 46.04], [-2.7, 2.93, 46.04], [-8.49, 4.16, 45.09], [-0.83, 1.67, 45.11], [-9.77, 3.44, 44.17], [-2.11, 4.89, 44.17], [-2.11, 2.39, 43.13], [-9.77, 0.94, 43.13], [-0.84, 4.16, 42.19], [-3.39, 1.67, 42.22], [-2.7, 0.43, 41.26], [-9.17, 2.9, 41.26], [-1.52, 2.9, 40.17], [-0.15, 0.43, 40.17], [-0.83, 1.67, 39.21], [-8.49, 4.16, 39.24], [-2.11, 0.94, 38.3], [-9.77, 2.4, 38.29], [-9.81, 4.85, 37.19], [-2.07, 3.48, 37.19], [-3.38, 1.67, 36.26], [-0.83, 4.17, 36.25], [-0.09, 2.9, 35.32], [-1.58, 0.45, 35.32], [-9.31, 0.47, 34.36], [-2.57, 2.86, 34.35], [-8.48, 4.16, 33.48], [-0.84, 1.67, 33.46], [-9.6, 3.44, 32.49], [-2.25, 4.93, 32.51], [-7.35, 2.42, 54.79], [-4.55, 0.93, 54.79], [-5.94, 4.15, 53.81], [-8.5, 1.67, 53.84], [-7.68, 0.37, 52.94], [-4.2, 2.95, 52.92], [-6.68, 2.94, 51.96], [-5.2, 0.39, 51.95], [-5.94, 1.67, 51.03], [-3.38, 4.16, 51.05], [-7.18, 0.98, 50.09], [-4.7, 2.36, 50.09], [-4.66, 4.89, 49.01], [-7.22, 3.44, 49.0], [-8.49, 1.67, 48.06], [-5.94, 4.16, 48.09], [-5.25, 2.93, 47.13], [-6.62, 0.41, 47.13], [-4.07, 0.41, 46.04], [-7.81, 2.93, 46.04], [-3.39, 4.16, 45.09], [-5.94, 1.67, 45.11], [-4.67, 3.44, 44.17], [-7.22, 4.89, 44.17], [-7.22, 2.39, 43.13], [-4.67, 0.94, 43.13], [-5.94, 4.16, 42.19], [-8.49, 1.67, 42.22], [-7.81, 0.43, 41.26], [-4.07, 2.9, 41.26], [-6.62, 2.9, 40.17], [-5.25, 0.43, 40.17], [-5.94, 1.67, 39.21], [-3.39, 4.16, 39.24], [-7.22, 0.94, 38.3], [-4.66, 2.4, 38.29], [-4.7, 4.86, 37.21], [-7.18, 3.47, 37.21], [-8.5, 1.67, 36.26], [-5.94, 4.17, 36.27], [-5.19, 2.9, 35.35], [-6.69, 0.45, 35.35], [-4.21, 0.48, 34.39], [-7.68, 2.85, 34.38], [-3.39, 4.18, 33.47], [-5.94, 1.67, 33.49], [-4.57, 3.46, 32.55], [-7.28, 4.88, 32.58]], "largest_force_eV_per_A": 0.07}, "notes_on_the_results": {"warnings": ["The comparison with measurements had no search of the whole zone, and took every spin–orbit shift from r²SCAN, so it doesn't test how the edges of BiVO₄ are found here."]}, "run_times": ["structure search with the learned potential PET-MAD and D3 (168 atoms): 364 s on 16 vCPUs (AMD EPYC).", "r²SCAN+rVV10 potentials and edges of a bulk crystal in our DFT code, 2 runs (8 to 12 atoms): 4 to 7 s each on 16 vCPUs (AMD EPYC).", "HSE06 band edges of a bulk crystal in our DFT code, 2 runs (8 to 12 atoms): 6 to 14 s each on 16 vCPUs (AMD EPYC).", "r²SCAN+rVV10 relaxation of a slab in our DFT code, 5 runs (72 to 168 atoms): 69 to 1,016 s each on 16 vCPUs (AMD EPYC, Intel Xeon).", "r²SCAN+rVV10 single point of a slab in our DFT code, 5 runs (72 to 168 atoms): 20 to 149 s each on 16 vCPUs (AMD EPYC, Intel Xeon).", "HSE06 band edges of TiS₃, at listed points and over the zone, in our DFT code (8 atoms): 8 s on 16 vCPUs (AMD EPYC).", "HSE06 band edges of BiVO₄, at listed points and over the zone, in our DFT code (12 atoms): 19 s on 16 vCPUs (AMD EPYC).", "HSE06 band edges of BiVO₄ over the zone, without and with spin–orbit coupling, each started from r²SCAN, in our DFT code (12 atoms): 292 s on 16 vCPUs (Intel Xeon)."]}